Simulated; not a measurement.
{"material": "amorphous Sb₂₅As₁₄Ge₁₂S₂₉.₉Te₁₉.₁", "family": "chalcogenide glasses", "design": {"Ge": 12, "As": 14, "Sb": 25, "Si": 0, "Ga": 0, "chalcogens": {"S": 61, "Te": 39}}, "nominal_atomic_percent": {"Sb": 25, "As": 14, "Ge": 12, "S": 29.89, "Te": 19.11}, "method": "One small cell of this glass, which a learned potential quenched from the melt. r²SCAN-D3 in the DFT code relaxed the atoms without spin, in a cell whose volume the potential had set, and HSE06 was run on the result. A gap lies between a cell's highest filled and lowest empty levels at Γ. The gap without tail states leaves about four orbitals per hundred atoms out of each band. The formation energy is from the elements' crystals, with no correction. The quench is many orders of magnitude faster than any real melt's, and the glass has no hydrogen or pores, so a deposited film may be denser or lighter. This composition may crystallise or unmix when it is really melted. In tests r²SCAN-D3 lowered the potential's resting cells by 20 to 75 meV/atom, so the potential's structures are approximate.", "check_against_measurements": "None of these values has been checked against measurements.", "atoms_in_the_cell": {"As": 11, "Ge": 10, "S": 24, "Sb": 21, "Te": 15}, "shows_crystalline_order": false, "formation_energy_ev_per_atom": -0.078, "r2scan_gap_ev": 0.553, "r2scan_gap_without_tail_states_ev": 1.234, "hse06_gap_ev": 0.777, "hse06_gap_without_tail_states_ev": 1.555, "relaxation": {"converged": true, "steps": 10, "energy_change_ev": -2.069, "largest_force_left_ev_per_angstrom": 0.051}, "structure_from_the_learned_potential": {"cubic_cell_side_angstrom": 13.417, "positions_angstrom": {"As": [[9.559, 4.11, 7.944], [11.766, 1.975, 5.288], [8.338, 2.111, 7.097], [11.684, 1.425, 8.807], [7.103, 4.293, 1.293], [5.606, 7.775, 12.096], [4.67, 9.362, 10.385], [11.896, 3.39, 7.361], [0.659, 1.796, 9.878], [12.39, 12.954, 5.494], [3.775, 6.408, 13.022]], "Ge": [[5.925, 1.073, 0.566], [2.263, 13.088, 13.254], [5.219, 4.353, 13.088], [13.093, 2.442, 12.037], [9.782, 7.765, 10.681], [3.867, 1.607, 3.456], [2.473, 4.732, 7.909], [4.534, 11.349, 11.88], [12.167, 0.354, 12.914], [10.022, 10.321, 3.118]], "S": [[5.446, 0.155, 2.507], [3.353, 13.095, 10.946], [4.157, 2.371, 0.032], [2.469, 3.136, 6.322], [8.323, 8.731, 9.152], [4.365, 0.236, 5.408], [11.296, 3.695, 11.565], [0.19, 12.071, 12.267], [7.847, 2.276, 0.706], [9.997, 9.498, 12.071], [0.599, 0.823, 2.492], [8.826, 6.044, 11.685], [11.835, 5.527, 4.749], [6.08, 3.923, 11.048], [11.327, 3.206, 1.93], [11.493, 7.121, 9.385], [9.48, 10.534, 5.307], [3.227, 11.002, 7.579], [3.276, 11.006, 0.25], [0.85, 13.258, 6.663], [8.627, 11.902, 2.316], [5.614, 6.986, 1.95], [10.217, 0.042, 11.879], [0.672, 6.029, 7.615]], "Sb": [[4.007, 1.656, 7.566], [2.941, 3.327, 10.137], [6.082, 3.606, 6.835], [6.747, 9.164, 1.701], [5.483, 9.991, 7.599], [12.735, 7.168, 3.159], [10.431, 12.869, 7.322], [10.683, 8.432, 7.427], [2.51, 11.872, 5.394], [1.084, 12.535, 9.935], [8.952, 10.902, 10.297], [1.693, 6.419, 11.276], [1.902, 7.827, 6.488], [12.166, 5.555, 0.689], [9.746, 2.115, 10.531], [9.571, 5.006, 3.872], [11.697, 0.08, 2.118], [13.347, 3.076, 3.293], [6.768, 6.145, 10.271], [7.634, 12.095, 4.607], [5.12, 6.645, 4.359]], "Te": [[1.121, 4.019, 0.188], [5.789, 3.727, 3.973], [8.52, 6.05, 6.34], [0.007, 7.927, 12.922], [2.092, 8.983, 10.021], [5.689, 9.962, 4.272], [6.748, 12.549, 12.418], [12.399, 10.749, 2.19], [9.175, 1.976, 4.582], [2.204, 6.456, 3.976], [12.969, 9.295, 5.662], [11.592, 10.85, 8.927], [6.8, 12.382, 8.068], [4.534, 6.401, 7.737], [9.344, 7.939, 2.311]]}}, "structure_relaxed_by_dft": {"cubic_cell_side_angstrom": 13.417, "positions_angstrom": {"As": [[9.575, 3.891, 7.881], [11.765, 2.005, 5.257], [8.351, 1.981, 6.985], [11.587, 1.092, 8.829], [6.991, 4.385, 1.417], [5.572, 7.742, 11.962], [4.623, 9.329, 10.266], [11.909, 3.14, 7.447], [0.811, 2.016, 9.868], [12.341, 13.02, 5.468], [3.789, 6.425, 12.995]], "Ge": [[5.995, 1.133, 0.539], [2.323, 13.07, 13.275], [5.312, 4.395, 13.043], [13.048, 2.451, 11.935], [9.762, 7.908, 10.858], [3.939, 1.773, 3.407], [2.461, 4.665, 8.038], [4.501, 11.312, 11.816], [12.213, 0.353, 12.941], [9.975, 10.249, 2.968]], "S": [[5.435, 0.217, 2.476], [3.369, 13.128, 10.944], [4.224, 2.406, 13.384], [2.483, 3.11, 6.438], [8.203, 8.85, 9.481], [4.318, 0.365, 5.315], [11.187, 3.619, 11.478], [0.201, 12.093, 12.227], [7.832, 2.373, 0.685], [10.127, 9.632, 12.207], [0.587, 0.813, 2.624], [8.879, 6.184, 11.886], [11.908, 5.429, 4.661], [6.28, 3.939, 11.006], [11.303, 3.199, 1.955], [11.47, 7.296, 9.526], [9.383, 10.456, 5.139], [3.08, 11.001, 7.275], [3.358, 10.994, 0.264], [0.831, 0.028, 6.608], [8.516, 11.709, 2.125], [5.497, 6.855, 2.074], [10.187, 0.008, 12.044], [0.629, 5.903, 7.699]], "Sb": [[3.956, 1.675, 7.864], [3.084, 3.311, 10.228], [6.141, 3.538, 7.317], [6.693, 8.917, 1.698], [5.318, 9.94, 7.222], [12.797, 7.112, 2.867], [10.277, 12.888, 7.195], [10.613, 8.473, 7.511], [2.46, 12.186, 5.191], [1.097, 12.726, 9.93], [9.052, 11.019, 10.428], [1.656, 6.382, 11.3], [1.861, 7.785, 6.726], [12.042, 5.726, 0.536], [9.694, 1.94, 10.543], [9.69, 4.976, 3.753], [11.732, 0.035, 2.111], [13.312, 3.228, 3.296], [6.97, 6.107, 10.237], [7.526, 12.033, 4.478], [5.319, 6.556, 4.605]], "Te": [[0.949, 4.091, 0.05], [5.982, 3.672, 4.22], [8.728, 5.888, 6.372], [0.178, 8.021, 13.072], [2.065, 9.057, 10.126], [5.442, 10.092, 4.135], [6.682, 12.693, 12.216], [12.402, 10.664, 2.216], [9.151, 2.108, 4.506], [2.519, 6.697, 4.09], [12.844, 9.022, 5.849], [11.49, 10.943, 8.877], [6.899, 12.096, 7.787], [4.522, 6.311, 7.796], [9.365, 7.83, 2.212]]}}, "run_times": ["a learned potential's quench at 0.5 K/ps in LAMMPS, 4 melts to a run, 4 runs (399 to 401 atoms): 7,356 to 7,564 s each on 4 vCPUs (AMD EPYC).", "a learned potential's quench of 6 small cells in LAMMPS (77 atoms): 243 s on 4 vCPUs (AMD EPYC).", "r²SCAN-D3 relaxation, 6 runs (77 to 81 atoms): 142 to 279 s each on 16 vCPUs (AMD EPYC, Intel Xeon).", "r²SCAN-D3 single point, 6 runs (77 to 81 atoms): 8 to 13 s each on 16 vCPUs (AMD EPYC, Intel Xeon).", "HSE06 single point, 6 runs (77 to 81 atoms): 26 to 48 s each on 16 vCPUs (AMD EPYC, Intel Xeon)."]}